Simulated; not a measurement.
{"title": "Ordered monolayers of R–SH (R = octyl) on bare β-Ga₂O₃(010), rebuilt into ridges", "method": "Plane-wave PAW DFT in VASP 6.6.1, at 0 K with no vibrations. rev-vdW-DF2 relaxed the structures, and r²SCAN+rVV10, optB88-vdW and BEEF-vdW are single points on those. The three vdW-DFs use VASP's recommended PAW datasets at 500 eV, and r²SCAN+rVV10 harder ones at 600 eV. The single points have real-space projectors, a dipole correction and on a metal a finer mesh of k-points than the relaxations. Smearing is Gaussian, of 0.15 eV on a metal and otherwise 0.03, and energies are extrapolated to none. At each density, rigid molecules with extended chains were packed from random starts, the learned potential PET-MAD-S with D3 relaxed and varied the best of those, and DFT relaxed the lowest few. The free molecule is the lowest of up to four conformers, with its chain extended. A second search on the potential began from the lowest arrangements of the heads and their protons that it had found with ethyl tails. Where a layer seemed to lie too high it had a further start, which was built from a like layer with another tail or on a like face, or came from a longer search on the potential.", "known_errors": "This kind of calculation missed our marks against measured monolayers, each of which was compared at its measured density, or else at the one with the lowest energy per molecule. For 33 layers the change of work function was off by 0.5 to 0.6 eV (69 to 87%, by the functional), mostly too negative, which is about as poor as guessing one value. Only 8 of those were measured from a clean face, and there rev-vdW-DF2 was off by 0.4 eV (56%). The tilts of 22 were off by 23° (109%), mostly too large. The thicknesses of 13 were off by 18%, and the densities of 18 by 19%, both mostly too small. The energies are unchecked. A second, harder search of 55 random layers found a packing over 0.1 eV lower for 3 of them, by up to 0.3 eV (16%). It moved their changes of work function, which depend strongly on the packing, by about 0.14 eV (12%) on average, and by up to 1.6 eV. Finer k-points moved 16 layers' energies by at most 0.02 eV (0.3% on average). The layer is a perfect crystal with at most three molecules in its cell, on a perfect face. So small a cell can space the heads unevenly, which overstates a layer's crowding. A real layer has disordered chains, domains and pinholes, and may rebuild the face, as thiolates do on Cu, Ag and Au by binding adatoms. The search started from the stated form of the head, with acidic protons free to move, so another form may be lower. No barrier to forming the layer, or to its falling apart, was calculated. The energies leave out the entropy that a gas loses on binding, and any solvent, so they don't by themselves say which density forms. ", "face": {"name": "bare β-Ga₂O₃(010), rebuilt into ridges", "made": "The slab was cut from the bulk crystal, with 6 planes, of which the lowest 2 are held. Its back is bare and relaxed. A wide search with a learned potential then found this form, in which a quarter of the top plane's Ga, each with two O, have moved on top of the rest, in rows, so that no Ga on that side has only three O. In rev-vdW-DF2, in our DFT code and a larger cell, it's 0.9 eV per nm² lower than the relaxed cut. It keeps the lattice constants of r²SCAN+rVV10, and was relaxed again in each layer's own cell.", "caveat": "A layer may bind the face as it was cut so much more strongly as to undo this form, which the search didn't try."}, "molecule": {"formula": "C₈H₁₈S", "smiles": "SCCCCCCCC", "R": "octyl"}, "equation": "R–SH → RS* + H*", "notation": "* marks what is on the face, and a negative energy is downhill from the clean face and the gas. The H* is on one of the face's anions. A tilt is from the face's normal, and the thickness runs from the clean face's highest atom to each molecule's highest, both other than H, and is averaged over the cell's molecules. The change of work function is that of the vacuum level over the face, against that under the slab. It leaves out band bending.", "layers": [{"molecules_per_nm²": 4.37, "area_per_molecule_Å²": 22.9, "molecules_in_the_cell": 3, "k_points": "2×3", "energy_of_the_equation_per_molecule_eV": {"rev-vdW-DF2": -2.26, "r²SCAN+rVV10": -2.46, "optB88-vdW": -2.59, "BEEF-vdW": -1.86}, "energy_per_area_in_rev-vdW-DF2_eV_per_nm²": -9.9, "change_of_work_function_eV": {"rev-vdW-DF2": -2.17, "r²SCAN+rVV10": -2.19, "optB88-vdW": -2.18, "BEEF-vdW": -2.14}, "tilt_of_each_tail_degrees": [38, 48, 34], "thickness_Å": 8.7, "gauche_bonds_within_the_cell's_tails": 0, "each_molecule's_bonds_to_the_face_Å": ["S–Ga 2.33, S–Ga 2.42", "S–Ga 2.24", "S–Ga 2.31"], "packings_relaxed_with_the_potential": 480, "DFT's_other_packings_above_it_eV_per_molecule": [0.15, 0.27, 0.35], "notes_on_the_results": {"doubts": ["One of the face's O has moved by 3.2 Å under the layer, and the values include that change of the face."]}}, {"molecules_per_nm²": 2.91, "area_per_molecule_Å²": 34.4, "molecules_in_the_cell": 2, "k_points": "2×3", "energy_of_the_equation_per_molecule_eV": {"rev-vdW-DF2": -2.44, "r²SCAN+rVV10": -2.67, "optB88-vdW": -2.75, "BEEF-vdW": -2.14}, "energy_per_area_in_rev-vdW-DF2_eV_per_nm²": -7.1, "change_of_work_function_eV": {"rev-vdW-DF2": -1.18, "r²SCAN+rVV10": -1.14, "optB88-vdW": -1.18, "BEEF-vdW": -1.14}, "tilt_of_each_tail_degrees": [57, 59], "thickness_Å": 6.4, "gauche_bonds_within_the_cell's_tails": 0, "each_molecule's_bonds_to_the_face_Å": ["S–Ga 2.26", "S–Ga 2.22"], "packings_relaxed_with_the_potential": 476, "DFT's_other_packings_above_it_eV_per_molecule": [0.02, 0.07, 0.08]}, {"molecules_per_nm²": 1.46, "area_per_molecule_Å²": 68.7, "molecules_in_the_cell": 1, "k_points": "2×3", "energy_of_the_equation_per_molecule_eV": {"rev-vdW-DF2": -2.56, "r²SCAN+rVV10": -2.92, "optB88-vdW": -2.88, "BEEF-vdW": -2.16}, "energy_per_area_in_rev-vdW-DF2_eV_per_nm²": -3.7, "change_of_work_function_eV": {"rev-vdW-DF2": -1.15, "r²SCAN+rVV10": -1.14, "optB88-vdW": -1.15, "BEEF-vdW": -1.12}, "tilt_of_each_tail_degrees": [81], "thickness_Å": 2.8, "gauche_bonds_within_the_cell's_tails": 0, "each_molecule's_bonds_to_the_face_Å": ["S–Ga 2.24"], "packings_relaxed_with_the_potential": 236, "DFT's_other_packings_above_it_eV_per_molecule": [0.02, 0.07]}], "between_the_densities": {"molecules_per_nm²_with_the_lowest_energy_per_molecule": {"rev-vdW-DF2": 1.46, "r²SCAN+rVV10": 1.46, "optB88-vdW": 1.46, "BEEF-vdW": 1.46}, "one_density_is_within_0.05_eV_of_the_lowest_in_every_method": true, "energy_of_each_added_molecule_eV": {"from 1.46 to 2.91 per nm²": {"rev-vdW-DF2": -2.3, "r²SCAN+rVV10": -2.4, "optB88-vdW": -2.6, "BEEF-vdW": -2.1}, "from 2.91 to 4.37 per nm²": {"rev-vdW-DF2": -1.9, "r²SCAN+rVV10": -2.0, "optB88-vdW": -2.3, "BEEF-vdW": -1.3}}, "note": "An added molecule's energy is a small difference between two layers, which magnifies their errors several times."}, "structure_of_one_layer": {"molecules_per_nm²": 4.37, "cell_Å": [[2.884, 11.854, 0.0], [-5.797, 0.0, 0.0], [0.0, 0.0, 42.0]], "atoms_Å": ["Ga -2.88 7.38 1.37 held", "Ga -0.05 4.48 1.37 held", "Ga 1.46 10.06 1.40 held", "Ga -4.38 1.80 1.40 held", "O -1.26 7.88 1.00 held", "O -1.66 3.98 1.00 held", "O 1.37 8.22 1.04 held", "O -4.30 3.64 1.04 held", "O -4.34 0.07 1.01 held", "O 1.42 11.79 1.01 held", "Ga -1.46 0.98 2.49 held", "Ga -1.47 10.88 2.49 held", "Ga -2.79 4.06 2.47 held", "Ga -0.13 7.80 2.47 held", "O 0.07 2.01 2.72 held", "O -2.99 9.85 2.72 held", "O -2.98 2.07 2.68 held", "O 0.05 9.79 2.68 held", "O 0.10 5.85 2.57 held", "O -3.03 6.01 2.57 held", "Ga -2.93 6.92 4.22", "Ga -0.03 4.88 4.20", "Ga 1.55 9.97 4.21", "Ga -4.48 1.90 4.28", "O -1.32 7.80 4.09", "O -1.68 4.08 4.15", "O 1.30 7.98 4.13", "O -4.25 3.88 4.16", "O -1.42 11.84 4.15", "O -1.49 0.03 4.15", "Ga -1.49 1.01 5.75", "Ga -1.45 10.88 5.74", "Ga -2.85 4.04 5.75", "Ga -0.12 7.83 5.60", "O 0.11 1.91 5.77", "O -3.04 2.06 5.73", "O 0.11 9.82 5.66", "O 0.04 5.93 5.71", "O -2.94 5.97 5.79", "Ga -2.85 6.98 7.34", "Ga 0.09 4.95 7.27", "Ga 1.52 9.98 7.09", "Ga -4.50 1.95 7.35", "O -1.30 7.97 7.21", "O -1.53 4.06 7.28", "O -1.51 11.78 7.36", "Ga -1.75 2.97 8.78", "Ga -3.11 -0.21 8.75", "Ga -2.13 6.43 10.55", "Ga -0.01 8.03 8.60", "O -4.25 3.86 7.20", "O 0.24 6.07 8.79", "O -3.07 6.24 9.00", "O 1.37 7.99 7.13", "O -3.00 9.89 5.71", "O -1.56 -0.00 7.34", "O -3.14 1.78 8.76", "O -0.21 1.84 8.67", "O 0.61 9.82 8.73", "O -0.88 7.89 10.32", "S -1.50 4.11 10.80", "C 0.27 3.84 11.26", "C 0.34 3.01 12.54", "C 1.77 2.89 13.07", "C 1.83 2.26 14.46", "C 3.24 2.25 15.05", "C 3.30 1.72 16.48", "C 4.71 1.73 17.08", "C 4.76 1.23 18.52", "H 0.72 4.84 11.41", "H 0.78 3.34 10.43", "H -0.08 2.00 12.35", "H -0.30 3.48 13.31", "H 2.22 3.90 13.10", "H 2.37 2.30 12.36", "H 1.44 1.23 14.42", "H 1.15 2.81 15.14", "H 3.91 1.66 14.41", "H 3.64 3.29 15.04", "H 2.62 2.31 17.13", "H 2.90 0.68 16.50", "H 5.11 2.77 17.03", "H 5.38 1.13 16.44", "H 4.38 0.20 18.59", "H 5.79 1.23 18.91", "H 4.15 1.85 19.18", "S 2.30 7.01 12.23", "C 3.53 7.44 13.53", "C 4.46 6.33 13.97", "C 5.33 6.79 15.14", "C 6.29 5.73 15.68", "C 7.13 6.27 16.84", "C 8.10 5.27 17.46", "C 8.96 5.90 18.55", "C 9.93 4.93 19.23", "H 2.91 7.77 14.38", "H 4.10 8.32 13.19", "H 5.12 6.03 13.13", "H 3.88 5.43 14.25", "H 4.67 7.13 15.97", "H 5.91 7.68 14.83", "H 6.96 5.39 14.86", "H 5.72 4.84 16.01", "H 7.70 7.15 16.48", "H 6.45 6.65 17.63", "H 7.54 4.41 17.87", "H 8.76 4.85 16.67", "H 8.30 6.36 19.31", "H 9.53 6.74 18.11", "H 10.62 4.49 18.49", "H 10.53 5.43 20.00", "H 9.39 4.11 19.71", "S -3.88 -0.62 10.90", "C -2.19 -0.65 11.67", "C -2.23 -1.13 13.11", "C -0.84 -1.07 13.76", "C -0.82 -1.56 15.21", "C 0.58 -1.53 15.83", "C 0.64 -2.04 17.27", "C 2.05 -2.01 17.86", "C 2.11 -2.46 19.32", "H -1.79 0.38 11.63", "H -1.54 -1.30 11.07", "H -2.60 -2.18 13.13", "H -2.95 -0.53 13.70", "H -0.47 -0.03 13.72", "H -0.14 -1.67 13.15", "H -1.23 -2.58 15.26", "H -1.50 -0.94 15.82", "H 1.27 -2.13 15.20", "H 0.97 -0.50 15.80", "H -0.04 -1.44 17.90", "H 0.24 -3.07 17.31", "H 2.44 -0.98 17.79", "H 2.72 -2.63 17.25", "H 1.76 -3.50 19.44", "H 3.14 -2.41 19.71", "H 1.48 -1.82 19.96", "H 1.26 6.01 9.03", "H -1.12 8.79 10.68", "H -0.60 0.97 8.35"]}, "run_times": ["rev-vdW-DF2 relaxation of a molecule in VASP, with the learned potential PET-MAD-S choosing the steps, 2 runs (27 atoms): 268 to 273 s each on 32 vCPUs (AMD EPYC).", "single points of a molecule in VASP, in rev-vdW-DF2, optB88-vdW, BEEF-vdW (27 atoms): 271 s on 32 vCPUs (AMD EPYC).", "single points of a molecule in VASP, in r²SCAN+rVV10 (27 atoms): 659 s on 32 vCPUs (AMD EPYC).", "search over packings with the learned potential PET-MAD-S and D3, 37 runs (78 to 141 atoms): 419 to 1,786 s each on 32 vCPUs (AMD EPYC, Intel Xeon).", "rev-vdW-DF2 relaxation in VASP, with the learned potential PET-MAD-S choosing the steps, 15 runs (60 to 141 atoms): 400 to 3,263 s each on 32 vCPUs (AMD EPYC, Intel Xeon).", "single points in VASP, in rev-vdW-DF2, optB88-vdW, BEEF-vdW, 4 runs (60 to 141 atoms): 980 to 1,856 s each on 32 vCPUs (AMD EPYC, Intel Xeon).", "single points in VASP, in r²SCAN+rVV10, 4 runs (60 to 141 atoms): 1,988 to 5,669 s each on 32 vCPUs (AMD EPYC).", "single points in VASP, in rev-vdW-DF2, with spin, 3 runs (87 to 141 atoms): 922 to 1,279 s each on 32 vCPUs (AMD EPYC).", "search over packings with the learned potential PET-MAD-S and D3, 18 runs (69 to 87 atoms): 170 to 417 s each on 16 vCPUs (AMD EPYC, Intel Xeon)."]}